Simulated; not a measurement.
{"formula": "RbCaCl3", "space_group": "I4/mcm", "property": "effective masses", "method": {"name": "r²SCAN+rVV10 without spin–orbit coupling or phonons, as the bare bands' conductivity masses, averaged over each edge's carriers at 300 K", "program": "The DFT code and BoltzTraP2 26.3.1", "known_error": "We have no test on bands as narrow as its holes', whose masses depend strongly on the functional, and whose real carriers often hop as small polarons, while in our tests the electrons' masses of 12 semiconductors were 8% off HSE06's."}, "notes": ["A carrier's mass is the harmonic mean over directions.", "The distance to the next band is the least at one k-point, among the states within 0.1 eV of the edge.", "Coordinates of k are in the reciprocal axes of the conventional cell.", "The remaining notes are on the crystal's structure and ground state.", "The gap of a halide in r²SCAN+rVV10 is typically 25 to 35% too narrow, by our tests."], "structure": {"cell": {"a": 7.37, "c": 10.846}, "sites": [["Rb", "4b", 0, 0.5, 0.25], ["Ca", "4c", 0, 0, 0], ["Cl", "4a", 0, 0, 0.25], ["Cl", "8h", 0.1864, 0.6864, 0]], "relaxed_in": "r²SCAN+rVV10", "starting_structure": "a guess, made by putting other elements into another crystal's structure, and relaxing or resizing it with learned potentials"}, "values": {"electron_mass_mₑ": 0.43, "electron_masses_by_direction_mₑ": {"in the ab plane": 0.43, "along c": 0.44}, "electron_density_of_states_mass_mₑ": 0.43, "effective_density_of_conduction_states_at_300_K_per_cm3": 7e+18, "conduction_bottom_at": "Γ", "distance_to_the_next_conduction_band_eV": 0.29, "hole_mass_mₑ": 3.2, "hole_masses_by_direction_mₑ": {"in the ab plane": 4.5, "along c": 2.1}, "hole_density_of_states_mass_mₑ": 9.8, "effective_density_of_valence_states_at_300_K_per_cm3": 7.7e+20, "valence_top_at": "zone-boundary point k = (0.5, 0.5, 0)", "distance_to_the_next_valence_band_eV": 0.0}, "ground_state": {"method": "r²SCAN+rVV10", "program": "dft", "energy_above_hull_meV_per_atom": 0, "magnetic_order": "none"}, "notes_on_the_results": {"notes": ["The valence band comes within 0.02 eV of its top at Γ too."]}, "run_times": {"this_property": ["r²SCAN+rVV10 single point with band energies, 2 runs (10 atoms, 3×3×3 k-mesh): 6 s (bands at 1 k-point) and 9 s (bands at 27 k-points) on 4 vCPUs.", "r²SCAN+rVV10 single point with band energies, 4 runs (10 atoms, 3×3×3 k-mesh): from 7 s (bands at 150 k-points) to 11 s (bands at 320 k-points) on 16 vCPUs (AMD EPYC), summing to 36 s.", "BoltzTraP2, band interpolation and Boltzmann transport (10 atoms, 11 bands, 401 irreducible k-points): 6 s on 4 vCPUs (Intel Xeon).", "Together these used 11 vCPU-minutes."]}}